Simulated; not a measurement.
{"what": "One Ar atom of 25 eV hits Si(100)-(2×1), with one Cl on each dimer atom, along the normal, as an ion from a plasma would", "aimed_at": "a point 0.1 Å from the middle of the widest gap between the top atoms", "series": "Other records change one of the energy, the projectile, the angle, the aim and the surface.", "method": "Born–Oppenheimer dynamics on r²SCAN forces from plane-wave PAW DFT in VASP, at a cutoff of 400 eV, with the PAW files Si_GW, H_GW, Cl_h and Ar_GW, the Γ point, Gaussian smearing of 0.08 eV and no dipole correction. Our script moved the atoms by velocity Verlet, with a varying time step. The slab was relaxed in r²SCAN, to forces of 0.03 eV/Å, and starts at rest, with no thermal or zero-point motion. The Ar arrives as a neutral atom with 25 eV far from the surface, and stands for an ion that has been neutralised on its way in. The atoms at the slab's back are on weak springs, with friction and a mass of at least 16 daltons, so that they take up the shock as a deep solid would. Atoms over 6.1 Å to the side of the first contact have a weaker friction, which takes up what would have spread sideways, unless the projectile has touched them or they're off their sites. Spin-polarised states are tried as atoms come loose. They're also tried every 70 steps while a bond is broken. If a trial's state is lower, and the atom or group that gains the moment is loose, that gets the difference back as motion, having been pulled back by too high a state. Otherwise the difference is lost. Whatever comes clear of the slab is taken out of the cell, and its energy is corrected for the rest of its way by calculating it and the slab apart. The run ends 60 fs after the last atom had 1 eV or was on its way out, or at a limit of time or steps. It goes on for up to 510 fs after the hardest collision while a halogen, or a projectile heavier than He, is driven in and most of the energy is potential, since it may then rebound. If a bond has changed, an atom other than H is over 2 Å from its place, or the slab has gained or lost an atom, it's then relaxed with its back held, which is a sudden quench.", "surface": "The slab was cut from the bulk crystal, with 7 atomic layers and an H-capped back. The lowest 2 layers and their H are held. For this impact it was repeated sideways, to 2 times the area and thickened by 2.7 Å of its crystal. The cell is Si₁₄₄Cl₁₆H₃₂, over 236 Å², and 13.6 Å thick. Here only 64 atoms count as its back, and the rest are free.", "known_errors": "This is one trajectory, and no yield or mean. The first collision changes smoothly with the aim and the energy, but what leaves and what damage stays can change wholly with a shift of a few tenths of an Å, as a real surface's vibrations would bring. The surface is undamaged, where one under a plasma is soon disordered. The electrons stay in their ground state, so an ion's neutralisation energy and any heating of the electrons are left out. Along the part of its path that lies no more than 1 Å outside the slab, Lindhard and Scharff's formula puts the projectile's loss to them at 1.7 eV (7% of its energy), which is only a rough guide for so slow an atom. The usual cells' sizes and frictions were tested with the learned potential NEP89 and a ZBL repulsion, on 780 impacts of Ar at 25 to 75 eV on 13 surfaces, against cells of about 800 to 1,500 atoms, which for the amorphous ones were wider but no deeper. The projectile's fate was the same in 97%, and the energy that it kept differed by a mean 0.4% of the impact's. Where either cell lost an atom off its top, both lost as many in about 70%. The counts of broken bonds differed by 28% of their mean. This sort of impact hasn't been checked against measurements.", "depths": "Depths count down from the host's top, which is the highest atom of its own elements in the slab at rest, outside any loose molecule, and are negative above that. Bonds are judged by distance.", "first_atoms_near_the_line_of_flight_in_r²SCAN": [{"atom": "Si", "depth_Å": 1.21, "off_the_line_by_Å": 1.9, "bonded_to": "4 Si", "its_shortest_bond_Å": 2.35}, {"atom": "Si", "depth_Å": 2.45, "off_the_line_by_Å": 0.15, "bonded_to": "4 Si", "its_shortest_bond_Å": 2.37}, {"atom": "Si", "depth_Å": 3.84, "off_the_line_by_Å": 1.83, "bonded_to": "4 Si", "its_shortest_bond_Å": 2.37}, {"atom": "Si", "depth_Å": 6.65, "off_the_line_by_Å": 1.8, "bonded_to": "4 Si", "its_shortest_bond_Å": 2.34}], "outcome_in_r²SCAN": "The Ar hasn't left by the end, when it's 3.1 Å beneath the host's top, with 0.0 eV of kinetic energy. Nothing leaves within 568 fs. The impact reaches the slab's back, so the slab wasn't relaxed.", "the_trajectory_in_r²SCAN": {"fs": 568, "steps": 230, "the_projectile's_greatest_depth_Å": 4.14, "its_closest_approaches_Å": {"Cl": 2.63, "Si": 1.61}, "falls_to_a_lower_electronic_state": ["0.09 eV at 98 fs", "0.03 eV at 517 fs"], "greatest_kinetic_energy_of_one_of_the_slab's_atoms_eV": {"Si": {"in_the_trajectory": 11.78, "from_a_head-on_collision_of_two_free_atoms": 24.24}, "Cl": {"in_the_trajectory": 0.15, "from_a_head-on_collision_of_two_free_atoms": 24.91}}, "where_the_energy_is_at_the_end_eV": {"the_motion_of_all_that_left": 0.0, "the_motion_of_all_that_stayed": 2.62, "potential_energy": 10.75, "taken_up_by_friction": 11.68, "lost_in_changes_of_electronic_state": 0.12, "lost_by_the_total's_error": -0.17}, "some_steps": {"columns": ["fs", "the projectile's depth, Å", "its kinetic energy, eV", "its nearest atom, Å", "the slab's kinetic energy, eV", "the potential energy, eV"], "rows": [[1.2, -4.61, 25.03, "Cl 3.72", 0.0, -0.03], [7.1, -3.96, 24.98, "Cl 3.28", 0.0, 0.03], [13.0, -3.31, 24.67, "Cl 2.93", 0.0, 0.38], [19.0, -2.66, 23.97, "Cl 2.69", 0.02, 1.1], [25.1, -2.01, 23.44, "Cl 2.63", 0.1, 1.57], [31.2, -1.36, 23.67, "Cl 2.74", 0.25, 1.23], [37.3, -0.71, 23.66, "Si 2.75", 0.35, 1.17], [43.4, -0.07, 21.5, "Si 2.37", 0.42, 3.27], [56.9, 1.07, 6.61, "Si 1.61", 4.85, 13.81], [102.7, 1.72, 0.11, "Si 2.87", 7.47, 17.54], [268.3, 2.9, 0.36, "Si 2.62", 6.95, 13.87], [388.0, 4.04, 0.18, "Si 3.10", 3.52, 13.28], [556.0, 3.19, 0.03, "Si 2.69", 2.29, 11.21]]}}, "the_hardest_collision": {"about": "The step with the greatest force on the projectile, before anything had left. Its potential energy counts from the slab at rest and the projectile far away, and is a single point in each method on r²SCAN's structures. ", "fs": 56.9, "depth_Å": 1.07, "nearest_atom": "Si", "distance_Å": 1.61, "r²SCAN_force_eV_per_Å": 25.8, "the_projectile's_kinetic_energy_eV": 6.61, "potential_energy_eV": {"r²SCAN": 13.81, "r²SCAN+rVV10": 13.62, "PBEsol": 12.91, "RPBE": 14.35}, "the_methods'_spread": "1.44 eV, which is 6% of the impact's energy"}, "starting_structure": {"about": "36 atoms at and beneath the first contact, relaxed in r²SCAN. All places are in Cartesian Å, with x and y from the aim, and z from the host's top. The line of flight crosses x = y = 0 at z = 0.00.", "cell": [[10.872, 10.872, 0.0], [-10.872, 10.872, 0.0], [0.0, 0.0, 27.6]], "r²SCAN_gap_on_these_k-points_eV": 1.22, "atoms": ["Cl -0.16 2.75 1.94", "Cl -2.88 0.03 1.94", "Cl 2.58 0.01 1.93", "Cl -0.14 -2.71 1.93", "Si -0.65 3.24 0.00", "Si -3.37 0.52 0.00", "Si 4.79 -2.20 0.00", "Si 2.07 -4.91 0.00", "Si 3.08 -0.49 0.00", "Si 0.36 -3.20 0.00", "Si -2.36 4.95 0.00", "Si -5.08 2.23 0.00", "Si -1.57 1.44 -1.21", "Si 1.15 4.16 -1.21", "Si -4.29 -1.28 -1.21", "Si 3.87 -3.99 -1.21", "Si 1.28 -1.41 -1.21", "Si 4.00 1.31 -1.21", "Si -1.44 -4.13 -1.21", "Si -4.16 4.03 -1.21", "Si -0.15 0.02 -2.45", "Si 2.57 2.74 -2.45", "Si -2.87 -2.70 -2.45", "Si 2.58 -2.70 -2.69", "Si -2.86 2.73 -2.69", "Si 5.29 0.01 -2.69", "Si 1.22 1.37 -3.84", "Si -1.50 -1.34 -3.84", "Si 3.94 -1.35 -4.02", "Si 1.22 -4.06 -4.02", "Si -1.50 4.09 -4.02", "Si -4.22 1.37 -4.02", "Si 2.55 0.04 -5.29", "Si -0.17 -2.68 -5.29", "Si -0.11 2.70 -5.29", "Si -2.83 -0.02 -5.29"]}, "run_times": ["r²SCAN relaxation in VASP (192 atoms): 1,309 s on 32 vCPUs (AMD EPYC).", "single points of a free atom or molecule in VASP, in several spin states (r²SCAN) (1 atoms): 32 s on 16 vCPUs (AMD EPYC).", "a leg of a r²SCAN trajectory in VASP, 6 runs (193 atoms): 719 to 7,798 s each on 32 vCPUs (AMD EPYC, Intel Xeon).", "single points in VASP (r²SCAN, r²SCAN+rVV10, PBEsol, RPBE), 2 runs (192 to 193 atoms): 600 to 635 s each on 32 vCPUs (AMD EPYC).", "single points of a free atom or molecule in VASP, in several spin states (r²SCAN, r²SCAN+rVV10, PBEsol, RPBE) (1 atoms): 54 s on 16 vCPUs (AMD EPYC).", "r²SCAN single point in VASP, with Bader's charges by critic2 (192 atoms): 836 s on 32 vCPUs (Intel Xeon)."]}